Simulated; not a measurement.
{"formula": "Ba4LaTa10O30", "space_group": "Imm2", "property": "Bader charges", "method": {"name": "r²SCAN, with Bader's analysis of the density", "program": "our DFT code", "known_error": "In our tests on over 100 crystals, our DFT code's and VASP's mean charges of an element differed by 0.01 e in the median, and by about 0.3 e at most, in perchlorates, where our DFT code's match a calculation with all the electrons."}, "notes": ["Sites are numbered by element in the order of the structure's list, and are given only where an element's atoms differ by 0.05 e or more.", "A Bader charge is not an oxidation state: in a salt it's usually smaller, and in an alloy it also counts how the atoms share the space.", "Our own script averages the atoms' charges, and gives any maximum of the density on a bond between two like atoms of a non-metal or metalloid to those atoms.", "Electrons between the atoms, as in an electride, count as an atom's unless the density has a maximum there.", "The values leave out spin–orbit coupling."], "caution": "The crystal's structure or ground state is in some doubt; see the notes after the results.", "values": {"mean_charges_e": {"Ba": 1.66, "La": 2.14, "Ta": 3.02, "O": -1.3}, "charges_of_unlike_sites_e": {"O1": -1.29, "O2": -1.28, "O3": -1.35, "O4": -1.34, "O5": -1.33, "O6": -1.33, "O7": -1.25, "O8": -1.25, "O9": -1.3, "O10": -1.3, "O11": -1.3, "O12": -1.28}, "mean_basin_volumes_Å3": {"Ba": 23.4, "La": 16.8, "Ta": 9.1, "O": 13.9}}, "structure": {"cell": {"a": 7.915, "b": 10.329, "c": 15.175}, "sites": [["Ba", "2a", 0, 0, 0], ["Ba", "2a", 0, 0, 0.4095], ["Ba", "2b", 0, 0.5, 0.4934], ["Ba", "2b", 0, 0.5, 0.8974], ["La", "2a", 0, 0, 0.7065], ["Ta", "4c", 0.2505, 0, 0.1987], ["Ta", "8e", 0.2436, 0.3102, 0.3283], ["Ta", "8e", 0.2446, 0.3132, 0.074], ["O", "2a", 0, 0, 0.187], ["O", "2b", 0, 0.5, 0.711], ["O", "4c", 0.2366, 0, 0.8638], ["O", "4c", 0.2667, 0, 0.5336], ["O", "4d", 0, 0.1568, 0.5736], ["O", "4d", 0, 0.1824, 0.8269], ["O", "4d", 0, 0.3026, 0.0689], ["O", "4d", 0, 0.3275, 0.3367], ["O", "8e", 0.2325, 0.371, 0.6035], ["O", "8e", 0.2373, 0.1279, 0.2957], ["O", "8e", 0.2462, 0.2485, 0.4506], ["O", "8e", 0.2494, 0.1431, 0.7007]], "relaxed_in": "r²SCAN", "starting_structure": "a guess, made by putting other elements into another crystal's structure, and relaxing or resizing it with learned potentials"}, "ground_state": {"method": "r²SCAN", "program": "our DFT code", "energy_above_hull_meV_per_atom": 11, "magnetic_order": "none"}, "notes_on_the_results": {"notes": ["The remaining notes are on the crystal's structure and ground state.", "The ground state's Fermi level lies about 0.4 eV above a gap of about 2.9 eV, with 1 electron between them for every 45 atoms. A functional without exact exchange, or a high symmetry, can spread out a carrier that the real crystal traps."]}, "run_times": {"this_property": ["Our DFT code, r²SCAN single point with Bader charges (45 atoms, 160 k-points): 91 s on 16 vCPUs (Intel Xeon)."]}}